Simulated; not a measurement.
{"series": "Thermal ALD on ScSi(010) with SiH3Cl", "what_changes": "the metal's precursor", "about": "These values are gathered from the members' own records, and the series may have further members that aren't given here. A pair of members is compared in the methods that have both. The methods disagree on it if two put it in opposite orders, each by more than any stated margin, and it's otherwise too close to tell if one is within that margin. Signs are counted likewise. A percentage is null where the mean size is within the margin. Agreement between methods doesn't show that they're right.", "quantities": [{"quantity": "the lowest temperature at which the film grows, limited or not, in K", "methods_and_checks": ["Our own mean-field simulations of thermal ALD on one face of the film, every 25 °C from 50 to 650 °C, with rate constants from plane-wave DFT: rev-vdW-DF2's structures and vibrations, and each functional's single points. Doses are 10 Pa of the precursor for 2 s and 100 Pa of each co-reactant for 10 s. optB88-vdW is close kin to rev-vdW-DF2, and RPBE has no dispersion, which can give a molecule a false barrier to landing. The model has only the film's own surface and buries free carbon only where a quantity says so, so it can miss the decomposition that ends a real window. It assumes that by-products never return, so that an uphill cycle can run, that a dose of Si or B limits itself, and that just one layer of a compound film can react in a cycle, and mixes freely. It also assumes that H and a co-reactant's own species don't crowd the precursor's, though in DFT's layers they do. Many windows rest on that, so a note gives rev-vdW-DF2's value with shared crowding where it differs. Each cycle has its own list of steps, whose choice can change a carbon-bearing precursor's growth hundreds of times, and decide whether there is any. A full layer can jam, since a step's products need their whole size in it, which can give a false lack of growth. Growth can be very sensitive to those sizes: making one residue 7% smaller cut one cycle's a hundredfold, and giving fragments that differ only in H their own sizes, in place of one, moved some onsets by over 200 K, in several functionals alike. Growth counts as the film's where it's near its composition, the precursor doesn't go on depositing with its residues, and no one foreign solid stays favoured, with over one atom a nm² of its foreign elements on the face, through all the doses (in unlimited growth, the precursor's) of the last cycle, or of most of the last ones where they swing. One usually is after some dose, so a real film may be impure. Growth doesn't count as self-limited where a longer dose of the precursor, or of a co-reactant with Al or Zn, was found to raise the deposit steeply, to several layers. All four functionals put every checked deposition from a halide, a carbonyl or RuO4 too far uphill, by about half of its enthalpy's mean size, so a lack of growth, or etching, may be false even where they agree. This model missed our pass mark against published processes (70% of each outcome right, and temperatures within 50 K, better than guessing their median and 75% in order). So did an earlier version, whose cases guided its changes. It ran at its own doses, on flat faces, and is fitted to no case, but wasn't built blind to any. Growth counted, self-limited or not, at any temperature that the paper tried, unless one foreign solid stayed favoured. The figures are rev-vdW-DF2's. Its new cases are too few for a pass. Of 6 processes that grew the metal, it grew it in 3, but all of those are just old cases with one more dose. In 6 that grew an oxide or a nitride, it grew no metal, but nothing else either. For 7 precursors, its temperatures of decomposition were a mean 219 K from the published ones (42% of the absolute temperature; +162 K with its sign), or 120 K (23%; +40 K) if their carbon can become graphite, against 85 K for guessing their median. Many of the published ones are only upper bounds, and one is disputed. On the old cases, which are no test of the changes, it grew the metal in 19 of the 24 that did (RPBE in 4, and rev-vdW-DF2 in 2 if every adsorbate crowds every other), and wrongly in 3 of the 11 that didn't. It was off by 78 K (16%; +58 K) in 18 lowest reported temperatures of growth, against 47 K for guessing, and by 267 K (50%; +255 K) in 8 of decomposition, or 126 K (24%; +37 K) with graphite, against 86 K. Temperatures outside 50 to 650 °C count as those ends, and without graphite 9 of the 15 precursors didn't decompose below 650 °C. Most of the processes that grew the metal burn the ligands of Ru, Rh or Ir, and none confirms the model's growth from a chloride, or of a silicide or an aluminide. The model also missed our pass mark on published processes for Co, Cu, Ni, Pt, W and four nitrides, with no silicide or aluminide among them. They were listed beforehand, but the model was then changed after runs on closely related cycles, and a few weren't calculated. In rev-vdW-DF2 it grew the metal in 13 of 15 that did (7 if every adsorbate crowds every other, and 4 in RPBE), though two of those were only a Cu precursor's own decomposition. The count stayed at 13 until more of nitrogen's steps were added, which made it 14, but that came after these results had been seen, so the gain is no test. It grew the metal in just 2 of 12 more that had been set aside as poorer tests. It grew a conducting nitride in 2 of 10 that did, and only from 450 °C. Of 28 that gave an oxide, another nitride or nothing, it wrongly grew the conductor in 11 (4 with that crowding), and nothing in 14. With O₂ or O₃ as the only co-reactant, all 12 processes of Co, Cu, Ni and W really gave oxides, but it gave the metal in 7. It was off by a mean 122 K (23% of the absolute temperature; +89 K with its sign) in 11 lowest reported temperatures of growth, most of all on the nitrides, against 79 K for guessing their median. In 11 temperatures of decomposition, many only bounds and none on Cu or Ni, it was off by 264 K (51%; +264 K), or 135 K (26%; +84 K) with graphite, against 66 K. Those figures count as 650 °C the 2 that didn't grow below that, and the 7 that didn't decompose (1 with graphite)."], "members": [{"member": "Sc(Me-amd)3", "note": "None up to 923 K in rev-vdW-DF2, r²SCAN+rVV10, optB88-vdW and RPBE. The precursor's carbon has no sink in the model's main runs, so any that stays shuts the face, and limits the growth by assumption. A lack of deposition by the precursor alone, or a window's upper end, is therefore no sign that it's stable. In the other limit, if its carbon can also become graphite with no barrier, which may be too easy, the precursor alone first goes on depositing at 475 °C in rev-vdW-DF2. Only bare C atoms and chains become graphite, so any other fragments can jam the face, and delay that by over 100 K."}, {"member": "Sc(Me-amd)Cp2", "note": "None up to 923 K in rev-vdW-DF2, r²SCAN+rVV10, optB88-vdW and RPBE. As the precursor lands, a ligand already lets go of much of its hold on the metal, so its binding includes that, and its first barriers aren't those of the whole molecule. Whether a search finds such a form is partly chance, and can make similar precursors' binding differ by over 2 eV. The precursor's carbon has no sink in the model's main runs, so any that stays shuts the face, and limits the growth by assumption. A lack of deposition by the precursor alone, or a window's upper end, is therefore no sign that it's stable. In the other limit, if its carbon can also become graphite with no barrier, which may be too easy, the precursor alone first goes on depositing at 450 °C in rev-vdW-DF2. Only bare C atoms and chains become graphite, so any other fragments can jam the face, and delay that by over 100 K."}, {"member": "Sc(MeCp)3", "note": "None up to 923 K in rev-vdW-DF2, r²SCAN+rVV10, optB88-vdW and RPBE. Any metal from the precursor by itself grows at this compound face's rates, though it would soon cover the face, so such growth may be false. As the precursor lands, a ligand already lets go of much of its hold on the metal, so its binding includes that, and its first barriers aren't those of the whole molecule. Whether a search finds such a form is partly chance, and can make similar precursors' binding differ by over 2 eV. The precursor's carbon has no sink in the model's main runs, so any that stays shuts the face, and limits the growth by assumption. A lack of deposition by the precursor alone, or a window's upper end, is therefore no sign that it's stable. In the other limit, if its carbon can also become graphite with no barrier, which may be too easy, the precursor alone first goes on depositing at 325 °C in rev-vdW-DF2. Only bare C atoms and chains become graphite, so any other fragments can jam the face, and delay that by over 100 K."}, {"member": "Sc(N(CH3)2)3", "note": "None up to 923 K in rev-vdW-DF2, r²SCAN+rVV10, optB88-vdW and RPBE. The cycles already deposit from 673 K in optB88-vdW (solid SiC) and 673 K in RPBE (solid SiC), and only the favouring of that solid keeps this from counting. How much of it would form wasn't calculated. Any metal from the precursor by itself grows at this compound face's rates, though it would soon cover the face, so such growth may be false. The precursor's carbon has no sink in the model's main runs, so any that stays shuts the face, and limits the growth by assumption. A lack of deposition by the precursor alone, or a window's upper end, is therefore no sign that it's stable. In the other limit, if its carbon can also become graphite with no barrier, which may be too easy, the precursor alone first goes on depositing at 425 °C in rev-vdW-DF2. Only bare C atoms and chains become graphite, so any other fragments can jam the face, and delay that by over 100 K."}, {"member": "Sc(acac)3", "note": "None up to 923 K in rev-vdW-DF2, r²SCAN+rVV10, optB88-vdW and RPBE. As the precursor lands, a ligand already lets go of much of its hold on the metal, so its binding includes that, and its first barriers aren't those of the whole molecule. Whether a search finds such a form is partly chance, and can make similar precursors' binding differ by over 2 eV. The precursor's carbon has no sink in the model's main runs, so any that stays shuts the face, and limits the growth by assumption. A lack of deposition by the precursor alone, or a window's upper end, is therefore no sign that it's stable. In the other limit, if its carbon can also become graphite with no barrier, which may be too easy, the precursor alone still stops up to 650 °C in rev-vdW-DF2. Other residues, or fragments that don't reach bare C, can still shut the face, so that is no sign of stability either."}, {"member": "ScBr3", "note": "None up to 923 K in r²SCAN+rVV10. With shared crowding, none. In rev-vdW-DF2 ScBr3's dose is over 10,000 times its vapour pressure at 50 to 325 °C, so it would probably just condense there. The model doesn't let it, so any growth there may be false.", "rev-vdW-DF2": 898.0, "optB88-vdW": 873.0, "RPBE": 923.0}, {"member": "ScCl3", "note": "None up to 923 K in rev-vdW-DF2, r²SCAN+rVV10, optB88-vdW and RPBE. In rev-vdW-DF2 ScCl3's dose is over 10,000 times its vapour pressure at 50 to 350 °C, so it would probably just condense there. The model doesn't let it, so any growth there may be false. Near or below the simulated amounts of Cl*, DFT's layers rebuild the face or react, so their saturation is unsure, and a real face may go on reacting."}, {"member": "ScCp2Cl", "note": "None up to 923 K in rev-vdW-DF2, r²SCAN+rVV10, optB88-vdW and RPBE. The precursor's carbon has no sink in the model's main runs, so any that stays shuts the face, and limits the growth by assumption. A lack of deposition by the precursor alone, or a window's upper end, is therefore no sign that it's stable. In the other limit, if its carbon can also become graphite with no barrier, which may be too easy, the precursor alone first goes on depositing at 400 °C in rev-vdW-DF2. Only bare C atoms and chains become graphite, so any other fragments can jam the face, and delay that by over 100 K. Near or below the simulated amounts of Cl*, DFT's layers rebuild the face or react, so their saturation is unsure, and a real face may go on reacting."}, {"member": "ScCp3", "note": "None up to 923 K in rev-vdW-DF2, r²SCAN+rVV10, optB88-vdW and RPBE. As the precursor lands, a ligand already lets go of much of its hold on the metal, so its binding includes that, and its first barriers aren't those of the whole molecule. Whether a search finds such a form is partly chance, and can make similar precursors' binding differ by over 2 eV. The precursor's carbon has no sink in the model's main runs, so any that stays shuts the face, and limits the growth by assumption. A lack of deposition by the precursor alone, or a window's upper end, is therefore no sign that it's stable. In the other limit, if its carbon can also become graphite with no barrier, which may be too easy, the precursor alone first goes on depositing at 425 °C in rev-vdW-DF2. Only bare C atoms and chains become graphite, so any other fragments can jam the face, and delay that by over 100 K."}, {"member": "ScI3", "note": "With shared crowding, none. In rev-vdW-DF2 ScI3's dose is over 10,000 times its vapour pressure at 50 to 325 °C, so it would probably just condense there. The model doesn't let it, so any growth there may be false. Whether the film grows up to 400 °C in rev-vdW-DF2 is reversed if a metal atom can join or leave the film with one halogen, as at a kink.", "rev-vdW-DF2": 773.0, "r²SCAN+rVV10": 848.0, "optB88-vdW": 773.0, "RPBE": 848.0}], "agreement": {"margin": 25.0, "all methods but RPBE": {"on_each_member's_sign": {"agree": 2, "disagree": 0}, "on_each_pair's_order": {"agree": 1, "disagree": 0}}, "all methods": {"on_each_member's_sign": {"agree": 2, "disagree": 0}, "on_each_pair's_order": {"agree": 1, "disagree": 0}}, "optB88-vdW against rev-vdW-DF2": {"on_each_member's_sign": {"agree": 2, "disagree": 0}, "on_each_pair's_order": {"agree": 1, "disagree": 0}, "mean_difference": -12.5, "mean_absolute_difference_as_percent_of_the_mean_size": 1.5, "mean_absolute_difference_in_changes_between_members_as_percent_of_their_mean_size": 20.0}, "RPBE against rev-vdW-DF2": {"on_each_member's_sign": {"agree": 2, "disagree": 0}, "on_each_pair's_order": {"agree": 1, "disagree": 0}, "mean_difference": 50.0, "mean_absolute_difference_as_percent_of_the_mean_size": 6.0, "mean_absolute_difference_in_changes_between_members_as_percent_of_their_mean_size": 40.0}}}, {"quantity": "the lowest temperature at which the precursor by itself goes on depositing its metal, or a carbide, nitride, oxide or phosphide of it, in K", "methods_and_checks": ["Our own mean-field simulations of thermal ALD on one face of the film, every 25 °C from 50 to 650 °C, with rate constants from plane-wave DFT: rev-vdW-DF2's structures and vibrations, and each functional's single points. Doses are 10 Pa of the precursor for 2 s and 100 Pa of each co-reactant for 10 s. optB88-vdW is close kin to rev-vdW-DF2, and RPBE has no dispersion, which can give a molecule a false barrier to landing. The model has only the film's own surface and buries free carbon only where a quantity says so, so it can miss the decomposition that ends a real window. It assumes that by-products never return, so that an uphill cycle can run, that a dose of Si or B limits itself, and that just one layer of a compound film can react in a cycle, and mixes freely. It also assumes that H and a co-reactant's own species don't crowd the precursor's, though in DFT's layers they do. Many windows rest on that, so a note gives rev-vdW-DF2's value with shared crowding where it differs. Each cycle has its own list of steps, whose choice can change a carbon-bearing precursor's growth hundreds of times, and decide whether there is any. A full layer can jam, since a step's products need their whole size in it, which can give a false lack of growth. Growth can be very sensitive to those sizes: making one residue 7% smaller cut one cycle's a hundredfold, and giving fragments that differ only in H their own sizes, in place of one, moved some onsets by over 200 K, in several functionals alike. Growth counts as the film's where it's near its composition, the precursor doesn't go on depositing with its residues, and no one foreign solid stays favoured, with over one atom a nm² of its foreign elements on the face, through all the doses (in unlimited growth, the precursor's) of the last cycle, or of most of the last ones where they swing. One usually is after some dose, so a real film may be impure. Growth doesn't count as self-limited where a longer dose of the precursor, or of a co-reactant with Al or Zn, was found to raise the deposit steeply, to several layers. All four functionals put every checked deposition from a halide, a carbonyl or RuO4 too far uphill, by about half of its enthalpy's mean size, so a lack of growth, or etching, may be false even where they agree. This model missed our pass mark against published processes (70% of each outcome right, and temperatures within 50 K, better than guessing their median and 75% in order). So did an earlier version, whose cases guided its changes. It ran at its own doses, on flat faces, and is fitted to no case, but wasn't built blind to any. Growth counted, self-limited or not, at any temperature that the paper tried, unless one foreign solid stayed favoured. The figures are rev-vdW-DF2's. Its new cases are too few for a pass. Of 6 processes that grew the metal, it grew it in 3, but all of those are just old cases with one more dose. In 6 that grew an oxide or a nitride, it grew no metal, but nothing else either. For 7 precursors, its temperatures of decomposition were a mean 219 K from the published ones (42% of the absolute temperature; +162 K with its sign), or 120 K (23%; +40 K) if their carbon can become graphite, against 85 K for guessing their median. Many of the published ones are only upper bounds, and one is disputed. On the old cases, which are no test of the changes, it grew the metal in 19 of the 24 that did (RPBE in 4, and rev-vdW-DF2 in 2 if every adsorbate crowds every other), and wrongly in 3 of the 11 that didn't. It was off by 78 K (16%; +58 K) in 18 lowest reported temperatures of growth, against 47 K for guessing, and by 267 K (50%; +255 K) in 8 of decomposition, or 126 K (24%; +37 K) with graphite, against 86 K. Temperatures outside 50 to 650 °C count as those ends, and without graphite 9 of the 15 precursors didn't decompose below 650 °C. Most of the processes that grew the metal burn the ligands of Ru, Rh or Ir, and none confirms the model's growth from a chloride, or of a silicide or an aluminide. The model also missed our pass mark on published processes for Co, Cu, Ni, Pt, W and four nitrides, with no silicide or aluminide among them. They were listed beforehand, but the model was then changed after runs on closely related cycles, and a few weren't calculated. In rev-vdW-DF2 it grew the metal in 13 of 15 that did (7 if every adsorbate crowds every other, and 4 in RPBE), though two of those were only a Cu precursor's own decomposition. The count stayed at 13 until more of nitrogen's steps were added, which made it 14, but that came after these results had been seen, so the gain is no test. It grew the metal in just 2 of 12 more that had been set aside as poorer tests. It grew a conducting nitride in 2 of 10 that did, and only from 450 °C. Of 28 that gave an oxide, another nitride or nothing, it wrongly grew the conductor in 11 (4 with that crowding), and nothing in 14. With O₂ or O₃ as the only co-reactant, all 12 processes of Co, Cu, Ni and W really gave oxides, but it gave the metal in 7. It was off by a mean 122 K (23% of the absolute temperature; +89 K with its sign) in 11 lowest reported temperatures of growth, most of all on the nitrides, against 79 K for guessing their median. In 11 temperatures of decomposition, many only bounds and none on Cu or Ni, it was off by 264 K (51%; +264 K), or 135 K (26%; +84 K) with graphite, against 66 K. Those figures count as 650 °C the 2 that didn't grow below that, and the 7 that didn't decompose (1 with graphite)."], "members": [{"member": "Sc(Me-amd)3", "note": "No temperature can be given in rev-vdW-DF2, r²SCAN+rVV10, optB88-vdW and RPBE. With shared crowding, 748 K. The precursor's carbon has no sink in the model's main runs, so any that stays shuts the face, and limits the growth by assumption. A lack of deposition by the precursor alone, or a window's upper end, is therefore no sign that it's stable. In the other limit, if its carbon can also become graphite with no barrier, which may be too easy, the precursor alone first goes on depositing at 475 °C in rev-vdW-DF2. Only bare C atoms and chains become graphite, so any other fragments can jam the face, and delay that by over 100 K."}, {"member": "Sc(Me-amd)Cp2", "note": "No temperature can be given in rev-vdW-DF2, r²SCAN+rVV10, optB88-vdW and RPBE. As the precursor lands, a ligand already lets go of much of its hold on the metal, so its binding includes that, and its first barriers aren't those of the whole molecule. Whether a search finds such a form is partly chance, and can make similar precursors' binding differ by over 2 eV. The precursor's carbon has no sink in the model's main runs, so any that stays shuts the face, and limits the growth by assumption. A lack of deposition by the precursor alone, or a window's upper end, is therefore no sign that it's stable. In the other limit, if its carbon can also become graphite with no barrier, which may be too easy, the precursor alone first goes on depositing at 450 °C in rev-vdW-DF2. Only bare C atoms and chains become graphite, so any other fragments can jam the face, and delay that by over 100 K."}, {"member": "Sc(MeCp)3", "note": "No temperature can be given in r²SCAN+rVV10 and RPBE. With shared crowding, 623 K. Any metal from the precursor by itself grows at this compound face's rates, though it would soon cover the face, so such growth may be false. As the precursor lands, a ligand already lets go of much of its hold on the metal, so its binding includes that, and its first barriers aren't those of the whole molecule. Whether a search finds such a form is partly chance, and can make similar precursors' binding differ by over 2 eV. The precursor's carbon has no sink in the model's main runs, so any that stays shuts the face, and limits the growth by assumption. A lack of deposition by the precursor alone, or a window's upper end, is therefore no sign that it's stable. In the other limit, if its carbon can also become graphite with no barrier, which may be too easy, the precursor alone first goes on depositing at 325 °C in rev-vdW-DF2. Only bare C atoms and chains become graphite, so any other fragments can jam the face, and delay that by over 100 K.", "rev-vdW-DF2": 923.0, "optB88-vdW": 748.0}, {"member": "Sc(N(CH3)2)3", "note": "With shared crowding, 673 K. Any metal from the precursor by itself grows at this compound face's rates, though it would soon cover the face, so such growth may be false. The precursor's carbon has no sink in the model's main runs, so any that stays shuts the face, and limits the growth by assumption. A lack of deposition by the precursor alone, or a window's upper end, is therefore no sign that it's stable. In the other limit, if its carbon can also become graphite with no barrier, which may be too easy, the precursor alone first goes on depositing at 425 °C in rev-vdW-DF2. Only bare C atoms and chains become graphite, so any other fragments can jam the face, and delay that by over 100 K.", "rev-vdW-DF2": 698.0, "r²SCAN+rVV10": 773.0, "optB88-vdW": 698.0, "RPBE": 698.0}, {"member": "Sc(acac)3", "note": "No temperature can be given in rev-vdW-DF2, r²SCAN+rVV10, optB88-vdW and RPBE. With shared crowding, 898 K. As the precursor lands, a ligand already lets go of much of its hold on the metal, so its binding includes that, and its first barriers aren't those of the whole molecule. Whether a search finds such a form is partly chance, and can make similar precursors' binding differ by over 2 eV. The precursor's carbon has no sink in the model's main runs, so any that stays shuts the face, and limits the growth by assumption. A lack of deposition by the precursor alone, or a window's upper end, is therefore no sign that it's stable. In the other limit, if its carbon can also become graphite with no barrier, which may be too easy, the precursor alone still stops up to 650 °C in rev-vdW-DF2. Other residues, or fragments that don't reach bare C, can still shut the face, so that is no sign of stability either."}, {"member": "ScBr3", "note": "None up to 923 K in rev-vdW-DF2, r²SCAN+rVV10, optB88-vdW and RPBE. In rev-vdW-DF2 ScBr3's dose is over 10,000 times its vapour pressure at 50 to 325 °C, so it would probably just condense there. The model doesn't let it, so any growth there may be false."}, {"member": "ScCl3", "note": "None up to 923 K in rev-vdW-DF2, r²SCAN+rVV10, optB88-vdW and RPBE. In rev-vdW-DF2 ScCl3's dose is over 10,000 times its vapour pressure at 50 to 350 °C, so it would probably just condense there. The model doesn't let it, so any growth there may be false. Near or below the simulated amounts of Cl*, DFT's layers rebuild the face or react, so their saturation is unsure, and a real face may go on reacting."}, {"member": "ScCp2Cl", "note": "No temperature can be given in rev-vdW-DF2, r²SCAN+rVV10, optB88-vdW and RPBE. The precursor's carbon has no sink in the model's main runs, so any that stays shuts the face, and limits the growth by assumption. A lack of deposition by the precursor alone, or a window's upper end, is therefore no sign that it's stable. In the other limit, if its carbon can also become graphite with no barrier, which may be too easy, the precursor alone first goes on depositing at 400 °C in rev-vdW-DF2. Only bare C atoms and chains become graphite, so any other fragments can jam the face, and delay that by over 100 K. Near or below the simulated amounts of Cl*, DFT's layers rebuild the face or react, so their saturation is unsure, and a real face may go on reacting."}, {"member": "ScCp3", "note": "No temperature can be given in rev-vdW-DF2, r²SCAN+rVV10, optB88-vdW and RPBE. As the precursor lands, a ligand already lets go of much of its hold on the metal, so its binding includes that, and its first barriers aren't those of the whole molecule. Whether a search finds such a form is partly chance, and can make similar precursors' binding differ by over 2 eV. The precursor's carbon has no sink in the model's main runs, so any that stays shuts the face, and limits the growth by assumption. A lack of deposition by the precursor alone, or a window's upper end, is therefore no sign that it's stable. In the other limit, if its carbon can also become graphite with no barrier, which may be too easy, the precursor alone first goes on depositing at 425 °C in rev-vdW-DF2. Only bare C atoms and chains become graphite, so any other fragments can jam the face, and delay that by over 100 K."}, {"member": "ScI3", "note": "None up to 923 K in rev-vdW-DF2, r²SCAN+rVV10, optB88-vdW and RPBE. In rev-vdW-DF2 ScI3's dose is over 10,000 times its vapour pressure at 50 to 325 °C, so it would probably just condense there. The model doesn't let it, so any growth there may be false."}], "agreement": {"margin": 25.0, "all methods but RPBE": {"on_each_member's_sign": {"agree": 2, "disagree": 0}, "on_each_pair's_order": {"agree": 1, "disagree": 0}}, "all methods": {"on_each_member's_sign": {"agree": 2, "disagree": 0}, "on_each_pair's_order": {"agree": 1, "disagree": 0}}, "optB88-vdW against rev-vdW-DF2": {"on_each_member's_sign": {"agree": 2, "disagree": 0}, "on_each_pair's_order": {"agree": 1, "disagree": 0}, "mean_difference": -87.5, "mean_absolute_difference_as_percent_of_the_mean_size": 10.8, "mean_absolute_difference_in_changes_between_members_as_percent_of_their_mean_size": 77.8}}}, {"quantity": "the lowest temperature at which one dose of the precursor by itself leaves a C atom a nm² in broken ligands, in K", "methods_and_checks": ["Our own mean-field simulations of thermal ALD on one face of the film, every 25 °C from 50 to 650 °C, with rate constants from plane-wave DFT: rev-vdW-DF2's structures and vibrations, and each functional's single points. Doses are 10 Pa of the precursor for 2 s and 100 Pa of each co-reactant for 10 s. optB88-vdW is close kin to rev-vdW-DF2, and RPBE has no dispersion, which can give a molecule a false barrier to landing. The model has only the film's own surface and buries free carbon only where a quantity says so, so it can miss the decomposition that ends a real window. It assumes that by-products never return, so that an uphill cycle can run, that a dose of Si or B limits itself, and that just one layer of a compound film can react in a cycle, and mixes freely. It also assumes that H and a co-reactant's own species don't crowd the precursor's, though in DFT's layers they do. Many windows rest on that, so a note gives rev-vdW-DF2's value with shared crowding where it differs. Each cycle has its own list of steps, whose choice can change a carbon-bearing precursor's growth hundreds of times, and decide whether there is any. A full layer can jam, since a step's products need their whole size in it, which can give a false lack of growth. Growth can be very sensitive to those sizes: making one residue 7% smaller cut one cycle's a hundredfold, and giving fragments that differ only in H their own sizes, in place of one, moved some onsets by over 200 K, in several functionals alike. Growth counts as the film's where it's near its composition, the precursor doesn't go on depositing with its residues, and no one foreign solid stays favoured, with over one atom a nm² of its foreign elements on the face, through all the doses (in unlimited growth, the precursor's) of the last cycle, or of most of the last ones where they swing. One usually is after some dose, so a real film may be impure. Growth doesn't count as self-limited where a longer dose of the precursor, or of a co-reactant with Al or Zn, was found to raise the deposit steeply, to several layers. All four functionals put every checked deposition from a halide, a carbonyl or RuO4 too far uphill, by about half of its enthalpy's mean size, so a lack of growth, or etching, may be false even where they agree. This model missed our pass mark against published processes (70% of each outcome right, and temperatures within 50 K, better than guessing their median and 75% in order). So did an earlier version, whose cases guided its changes. It ran at its own doses, on flat faces, and is fitted to no case, but wasn't built blind to any. Growth counted, self-limited or not, at any temperature that the paper tried, unless one foreign solid stayed favoured. The figures are rev-vdW-DF2's. Its new cases are too few for a pass. Of 6 processes that grew the metal, it grew it in 3, but all of those are just old cases with one more dose. In 6 that grew an oxide or a nitride, it grew no metal, but nothing else either. For 7 precursors, its temperatures of decomposition were a mean 219 K from the published ones (42% of the absolute temperature; +162 K with its sign), or 120 K (23%; +40 K) if their carbon can become graphite, against 85 K for guessing their median. Many of the published ones are only upper bounds, and one is disputed. On the old cases, which are no test of the changes, it grew the metal in 19 of the 24 that did (RPBE in 4, and rev-vdW-DF2 in 2 if every adsorbate crowds every other), and wrongly in 3 of the 11 that didn't. It was off by 78 K (16%; +58 K) in 18 lowest reported temperatures of growth, against 47 K for guessing, and by 267 K (50%; +255 K) in 8 of decomposition, or 126 K (24%; +37 K) with graphite, against 86 K. Temperatures outside 50 to 650 °C count as those ends, and without graphite 9 of the 15 precursors didn't decompose below 650 °C. Most of the processes that grew the metal burn the ligands of Ru, Rh or Ir, and none confirms the model's growth from a chloride, or of a silicide or an aluminide. The model also missed our pass mark on published processes for Co, Cu, Ni, Pt, W and four nitrides, with no silicide or aluminide among them. They were listed beforehand, but the model was then changed after runs on closely related cycles, and a few weren't calculated. In rev-vdW-DF2 it grew the metal in 13 of 15 that did (7 if every adsorbate crowds every other, and 4 in RPBE), though two of those were only a Cu precursor's own decomposition. The count stayed at 13 until more of nitrogen's steps were added, which made it 14, but that came after these results had been seen, so the gain is no test. It grew the metal in just 2 of 12 more that had been set aside as poorer tests. It grew a conducting nitride in 2 of 10 that did, and only from 450 °C. Of 28 that gave an oxide, another nitride or nothing, it wrongly grew the conductor in 11 (4 with that crowding), and nothing in 14. With O₂ or O₃ as the only co-reactant, all 12 processes of Co, Cu, Ni and W really gave oxides, but it gave the metal in 7. It was off by a mean 122 K (23% of the absolute temperature; +89 K with its sign) in 11 lowest reported temperatures of growth, most of all on the nitrides, against 79 K for guessing their median. In 11 temperatures of decomposition, many only bounds and none on Cu or Ni, it was off by 264 K (51%; +264 K), or 135 K (26%; +84 K) with graphite, against 66 K. Those figures count as 650 °C the 2 that didn't grow below that, and the 7 that didn't decompose (1 with graphite)."], "members": [{"member": "Sc(Me-amd)3", "note": "None up to 923 K in RPBE. Perhaps lower in rev-vdW-DF2, r²SCAN+rVV10 and optB88-vdW. With shared crowding, 473 K. The precursor's carbon has no sink in the model's main runs, so any that stays shuts the face, and limits the growth by assumption. A lack of deposition by the precursor alone, or a window's upper end, is therefore no sign that it's stable. In the other limit, if its carbon can also become graphite with no barrier, which may be too easy, the precursor alone first goes on depositing at 475 °C in rev-vdW-DF2. Only bare C atoms and chains become graphite, so any other fragments can jam the face, and delay that by over 100 K.", "rev-vdW-DF2": 323.0, "r²SCAN+rVV10": 323.0, "optB88-vdW": 323.0}, {"member": "Sc(Me-amd)Cp2", "note": "None up to 923 K in RPBE. With shared crowding, 548 K. As the precursor lands, a ligand already lets go of much of its hold on the metal, so its binding includes that, and its first barriers aren't those of the whole molecule. Whether a search finds such a form is partly chance, and can make similar precursors' binding differ by over 2 eV. The precursor's carbon has no sink in the model's main runs, so any that stays shuts the face, and limits the growth by assumption. A lack of deposition by the precursor alone, or a window's upper end, is therefore no sign that it's stable. In the other limit, if its carbon can also become graphite with no barrier, which may be too easy, the precursor alone first goes on depositing at 450 °C in rev-vdW-DF2. Only bare C atoms and chains become graphite, so any other fragments can jam the face, and delay that by over 100 K.", "rev-vdW-DF2": 523.0, "r²SCAN+rVV10": 548.0, "optB88-vdW": 523.0}, {"member": "Sc(MeCp)3", "note": "None up to 923 K in RPBE. Perhaps lower in rev-vdW-DF2, r²SCAN+rVV10 and optB88-vdW. With shared crowding, 373 K. Any metal from the precursor by itself grows at this compound face's rates, though it would soon cover the face, so such growth may be false. As the precursor lands, a ligand already lets go of much of its hold on the metal, so its binding includes that, and its first barriers aren't those of the whole molecule. Whether a search finds such a form is partly chance, and can make similar precursors' binding differ by over 2 eV. The precursor's carbon has no sink in the model's main runs, so any that stays shuts the face, and limits the growth by assumption. A lack of deposition by the precursor alone, or a window's upper end, is therefore no sign that it's stable. In the other limit, if its carbon can also become graphite with no barrier, which may be too easy, the precursor alone first goes on depositing at 325 °C in rev-vdW-DF2. Only bare C atoms and chains become graphite, so any other fragments can jam the face, and delay that by over 100 K.", "rev-vdW-DF2": 323.0, "r²SCAN+rVV10": 323.0, "optB88-vdW": 323.0}, {"member": "Sc(N(CH3)2)3", "note": "Perhaps lower in rev-vdW-DF2, r²SCAN+rVV10, optB88-vdW and RPBE. Any metal from the precursor by itself grows at this compound face's rates, though it would soon cover the face, so such growth may be false. The precursor's carbon has no sink in the model's main runs, so any that stays shuts the face, and limits the growth by assumption. A lack of deposition by the precursor alone, or a window's upper end, is therefore no sign that it's stable. In the other limit, if its carbon can also become graphite with no barrier, which may be too easy, the precursor alone first goes on depositing at 425 °C in rev-vdW-DF2. Only bare C atoms and chains become graphite, so any other fragments can jam the face, and delay that by over 100 K.", "rev-vdW-DF2": 323.0, "r²SCAN+rVV10": 323.0, "optB88-vdW": 323.0, "RPBE": 323.0}, {"member": "Sc(acac)3", "note": "Perhaps lower in rev-vdW-DF2, r²SCAN+rVV10, optB88-vdW and RPBE. As the precursor lands, a ligand already lets go of much of its hold on the metal, so its binding includes that, and its first barriers aren't those of the whole molecule. Whether a search finds such a form is partly chance, and can make similar precursors' binding differ by over 2 eV. The precursor's carbon has no sink in the model's main runs, so any that stays shuts the face, and limits the growth by assumption. A lack of deposition by the precursor alone, or a window's upper end, is therefore no sign that it's stable. In the other limit, if its carbon can also become graphite with no barrier, which may be too easy, the precursor alone still stops up to 650 °C in rev-vdW-DF2. Other residues, or fragments that don't reach bare C, can still shut the face, so that is no sign of stability either.", "rev-vdW-DF2": 323.0, "r²SCAN+rVV10": 323.0, "optB88-vdW": 323.0, "RPBE": 323.0}, {"member": "ScCp2Cl", "note": "Perhaps lower in rev-vdW-DF2, r²SCAN+rVV10, optB88-vdW and RPBE. The precursor's carbon has no sink in the model's main runs, so any that stays shuts the face, and limits the growth by assumption. A lack of deposition by the precursor alone, or a window's upper end, is therefore no sign that it's stable. In the other limit, if its carbon can also become graphite with no barrier, which may be too easy, the precursor alone first goes on depositing at 400 °C in rev-vdW-DF2. Only bare C atoms and chains become graphite, so any other fragments can jam the face, and delay that by over 100 K. Near or below the simulated amounts of Cl*, DFT's layers rebuild the face or react, so their saturation is unsure, and a real face may go on reacting.", "rev-vdW-DF2": 323.0, "r²SCAN+rVV10": 323.0, "optB88-vdW": 323.0, "RPBE": 323.0}, {"member": "ScCp3", "note": "Perhaps lower in rev-vdW-DF2, r²SCAN+rVV10, optB88-vdW and RPBE. As the precursor lands, a ligand already lets go of much of its hold on the metal, so its binding includes that, and its first barriers aren't those of the whole molecule. Whether a search finds such a form is partly chance, and can make similar precursors' binding differ by over 2 eV. The precursor's carbon has no sink in the model's main runs, so any that stays shuts the face, and limits the growth by assumption. A lack of deposition by the precursor alone, or a window's upper end, is therefore no sign that it's stable. In the other limit, if its carbon can also become graphite with no barrier, which may be too easy, the precursor alone first goes on depositing at 425 °C in rev-vdW-DF2. Only bare C atoms and chains become graphite, so any other fragments can jam the face, and delay that by over 100 K.", "rev-vdW-DF2": 323.0, "r²SCAN+rVV10": 323.0, "optB88-vdW": 323.0, "RPBE": 323.0}], "agreement": {"margin": 25.0, "all methods but RPBE": {"on_each_member's_sign": {"agree": 7, "disagree": 0}, "on_each_pair's_order": {"agree": 6, "disagree": 0, "too_close_to_tell": 15}}, "all methods": {"on_each_member's_sign": {"agree": 7, "disagree": 0}, "on_each_pair's_order": {"agree": 6, "disagree": 0, "too_close_to_tell": 15}}, "r²SCAN+rVV10 against rev-vdW-DF2": {"on_each_member's_sign": {"agree": 7, "disagree": 0}, "on_each_pair's_order": {"agree": 6, "disagree": 0, "too_close_to_tell": 15}, "mean_difference": 3.57, "mean_absolute_difference_as_percent_of_the_mean_size": 1.0, "mean_absolute_difference_in_changes_between_members_as_percent_of_their_mean_size": 12.5}, "optB88-vdW against rev-vdW-DF2": {"on_each_member's_sign": {"agree": 7, "disagree": 0}, "on_each_pair's_order": {"agree": 6, "disagree": 0, "too_close_to_tell": 15}, "mean_difference": 0.0, "mean_absolute_difference_as_percent_of_the_mean_size": 0.0, "mean_absolute_difference_in_changes_between_members_as_percent_of_their_mean_size": 0.0}, "RPBE against rev-vdW-DF2": {"on_each_member's_sign": {"agree": 4, "disagree": 0}, "on_each_pair's_order": {"agree": 0, "disagree": 0, "too_close_to_tell": 6}, "mean_difference": 0.0, "mean_absolute_difference_as_percent_of_the_mean_size": 0.0, "mean_absolute_difference_in_changes_between_members_as_percent_of_their_mean_size": null}}}, {"quantity": "the lowest temperature at which the precursor by itself goes on depositing if its carbon can also become graphite with no barrier, in K", "methods_and_checks": ["Our own mean-field simulations of thermal ALD on one face of the film, every 25 °C from 50 to 650 °C, with rate constants from plane-wave DFT: rev-vdW-DF2's structures and vibrations, and each functional's single points. Doses are 10 Pa of the precursor for 2 s and 100 Pa of each co-reactant for 10 s. optB88-vdW is close kin to rev-vdW-DF2, and RPBE has no dispersion, which can give a molecule a false barrier to landing. The model has only the film's own surface and buries free carbon only where a quantity says so, so it can miss the decomposition that ends a real window. It assumes that by-products never return, so that an uphill cycle can run, that a dose of Si or B limits itself, and that just one layer of a compound film can react in a cycle, and mixes freely. It also assumes that H and a co-reactant's own species don't crowd the precursor's, though in DFT's layers they do. Many windows rest on that, so a note gives rev-vdW-DF2's value with shared crowding where it differs. Each cycle has its own list of steps, whose choice can change a carbon-bearing precursor's growth hundreds of times, and decide whether there is any. A full layer can jam, since a step's products need their whole size in it, which can give a false lack of growth. Growth can be very sensitive to those sizes: making one residue 7% smaller cut one cycle's a hundredfold, and giving fragments that differ only in H their own sizes, in place of one, moved some onsets by over 200 K, in several functionals alike. Growth counts as the film's where it's near its composition, the precursor doesn't go on depositing with its residues, and no one foreign solid stays favoured, with over one atom a nm² of its foreign elements on the face, through all the doses (in unlimited growth, the precursor's) of the last cycle, or of most of the last ones where they swing. One usually is after some dose, so a real film may be impure. Growth doesn't count as self-limited where a longer dose of the precursor, or of a co-reactant with Al or Zn, was found to raise the deposit steeply, to several layers. All four functionals put every checked deposition from a halide, a carbonyl or RuO4 too far uphill, by about half of its enthalpy's mean size, so a lack of growth, or etching, may be false even where they agree. This model missed our pass mark against published processes (70% of each outcome right, and temperatures within 50 K, better than guessing their median and 75% in order). So did an earlier version, whose cases guided its changes. It ran at its own doses, on flat faces, and is fitted to no case, but wasn't built blind to any. Growth counted, self-limited or not, at any temperature that the paper tried, unless one foreign solid stayed favoured. The figures are rev-vdW-DF2's. Its new cases are too few for a pass. Of 6 processes that grew the metal, it grew it in 3, but all of those are just old cases with one more dose. In 6 that grew an oxide or a nitride, it grew no metal, but nothing else either. For 7 precursors, its temperatures of decomposition were a mean 219 K from the published ones (42% of the absolute temperature; +162 K with its sign), or 120 K (23%; +40 K) if their carbon can become graphite, against 85 K for guessing their median. Many of the published ones are only upper bounds, and one is disputed. On the old cases, which are no test of the changes, it grew the metal in 19 of the 24 that did (RPBE in 4, and rev-vdW-DF2 in 2 if every adsorbate crowds every other), and wrongly in 3 of the 11 that didn't. It was off by 78 K (16%; +58 K) in 18 lowest reported temperatures of growth, against 47 K for guessing, and by 267 K (50%; +255 K) in 8 of decomposition, or 126 K (24%; +37 K) with graphite, against 86 K. Temperatures outside 50 to 650 °C count as those ends, and without graphite 9 of the 15 precursors didn't decompose below 650 °C. Most of the processes that grew the metal burn the ligands of Ru, Rh or Ir, and none confirms the model's growth from a chloride, or of a silicide or an aluminide. The model also missed our pass mark on published processes for Co, Cu, Ni, Pt, W and four nitrides, with no silicide or aluminide among them. They were listed beforehand, but the model was then changed after runs on closely related cycles, and a few weren't calculated. In rev-vdW-DF2 it grew the metal in 13 of 15 that did (7 if every adsorbate crowds every other, and 4 in RPBE), though two of those were only a Cu precursor's own decomposition. The count stayed at 13 until more of nitrogen's steps were added, which made it 14, but that came after these results had been seen, so the gain is no test. It grew the metal in just 2 of 12 more that had been set aside as poorer tests. It grew a conducting nitride in 2 of 10 that did, and only from 450 °C. Of 28 that gave an oxide, another nitride or nothing, it wrongly grew the conductor in 11 (4 with that crowding), and nothing in 14. With O₂ or O₃ as the only co-reactant, all 12 processes of Co, Cu, Ni and W really gave oxides, but it gave the metal in 7. It was off by a mean 122 K (23% of the absolute temperature; +89 K with its sign) in 11 lowest reported temperatures of growth, most of all on the nitrides, against 79 K for guessing their median. In 11 temperatures of decomposition, many only bounds and none on Cu or Ni, it was off by 264 K (51%; +264 K), or 135 K (26%; +84 K) with graphite, against 66 K. Those figures count as 650 °C the 2 that didn't grow below that, and the 7 that didn't decompose (1 with graphite)."], "members": [{"member": "Sc(Me-amd)3", "note": "No temperature can be given in RPBE. With shared crowding, 773 K. The precursor's carbon has no sink in the model's main runs, so any that stays shuts the face, and limits the growth by assumption. A lack of deposition by the precursor alone, or a window's upper end, is therefore no sign that it's stable. In the other limit, if its carbon can also become graphite with no barrier, which may be too easy, the precursor alone first goes on depositing at 475 °C in rev-vdW-DF2. Only bare C atoms and chains become graphite, so any other fragments can jam the face, and delay that by over 100 K.", "rev-vdW-DF2": 748.0, "r²SCAN+rVV10": 823.0, "optB88-vdW": 773.0}, {"member": "Sc(Me-amd)Cp2", "note": "No temperature can be given in RPBE. As the precursor lands, a ligand already lets go of much of its hold on the metal, so its binding includes that, and its first barriers aren't those of the whole molecule. Whether a search finds such a form is partly chance, and can make similar precursors' binding differ by over 2 eV. The precursor's carbon has no sink in the model's main runs, so any that stays shuts the face, and limits the growth by assumption. A lack of deposition by the precursor alone, or a window's upper end, is therefore no sign that it's stable. In the other limit, if its carbon can also become graphite with no barrier, which may be too easy, the precursor alone first goes on depositing at 450 °C in rev-vdW-DF2. Only bare C atoms and chains become graphite, so any other fragments can jam the face, and delay that by over 100 K.", "rev-vdW-DF2": 723.0, "r²SCAN+rVV10": 798.0, "optB88-vdW": 773.0}, {"member": "Sc(MeCp)3", "note": "No temperature can be given in RPBE. With shared crowding, 623 K. Any metal from the precursor by itself grows at this compound face's rates, though it would soon cover the face, so such growth may be false. As the precursor lands, a ligand already lets go of much of its hold on the metal, so its binding includes that, and its first barriers aren't those of the whole molecule. Whether a search finds such a form is partly chance, and can make similar precursors' binding differ by over 2 eV. The precursor's carbon has no sink in the model's main runs, so any that stays shuts the face, and limits the growth by assumption. A lack of deposition by the precursor alone, or a window's upper end, is therefore no sign that it's stable. In the other limit, if its carbon can also become graphite with no barrier, which may be too easy, the precursor alone first goes on depositing at 325 °C in rev-vdW-DF2. Only bare C atoms and chains become graphite, so any other fragments can jam the face, and delay that by over 100 K.", "rev-vdW-DF2": 598.0, "r²SCAN+rVV10": 623.0, "optB88-vdW": 573.0}, {"member": "Sc(N(CH3)2)3", "note": "With shared crowding, 673 K. Any metal from the precursor by itself grows at this compound face's rates, though it would soon cover the face, so such growth may be false. The precursor's carbon has no sink in the model's main runs, so any that stays shuts the face, and limits the growth by assumption. A lack of deposition by the precursor alone, or a window's upper end, is therefore no sign that it's stable. In the other limit, if its carbon can also become graphite with no barrier, which may be too easy, the precursor alone first goes on depositing at 425 °C in rev-vdW-DF2. Only bare C atoms and chains become graphite, so any other fragments can jam the face, and delay that by over 100 K.", "rev-vdW-DF2": 698.0, "r²SCAN+rVV10": 748.0, "optB88-vdW": 673.0, "RPBE": 698.0}, {"member": "Sc(acac)3", "note": "No temperature can be given in rev-vdW-DF2, r²SCAN+rVV10 and optB88-vdW. As the precursor lands, a ligand already lets go of much of its hold on the metal, so its binding includes that, and its first barriers aren't those of the whole molecule. Whether a search finds such a form is partly chance, and can make similar precursors' binding differ by over 2 eV. The precursor's carbon has no sink in the model's main runs, so any that stays shuts the face, and limits the growth by assumption. A lack of deposition by the precursor alone, or a window's upper end, is therefore no sign that it's stable. In the other limit, if its carbon can also become graphite with no barrier, which may be too easy, the precursor alone still stops up to 650 °C in rev-vdW-DF2. Other residues, or fragments that don't reach bare C, can still shut the face, so that is no sign of stability either.", "RPBE": 898.0}, {"member": "ScCp2Cl", "note": "With shared crowding, 748 K. The precursor's carbon has no sink in the model's main runs, so any that stays shuts the face, and limits the growth by assumption. A lack of deposition by the precursor alone, or a window's upper end, is therefore no sign that it's stable. In the other limit, if its carbon can also become graphite with no barrier, which may be too easy, the precursor alone first goes on depositing at 400 °C in rev-vdW-DF2. Only bare C atoms and chains become graphite, so any other fragments can jam the face, and delay that by over 100 K. Near or below the simulated amounts of Cl*, DFT's layers rebuild the face or react, so their saturation is unsure, and a real face may go on reacting.", "rev-vdW-DF2": 673.0, "r²SCAN+rVV10": 748.0, "optB88-vdW": 698.0, "RPBE": 773.0}, {"member": "ScCp3", "note": "As the precursor lands, a ligand already lets go of much of its hold on the metal, so its binding includes that, and its first barriers aren't those of the whole molecule. Whether a search finds such a form is partly chance, and can make similar precursors' binding differ by over 2 eV. The precursor's carbon has no sink in the model's main runs, so any that stays shuts the face, and limits the growth by assumption. A lack of deposition by the precursor alone, or a window's upper end, is therefore no sign that it's stable. In the other limit, if its carbon can also become graphite with no barrier, which may be too easy, the precursor alone first goes on depositing at 425 °C in rev-vdW-DF2. Only bare C atoms and chains become graphite, so any other fragments can jam the face, and delay that by over 100 K.", "rev-vdW-DF2": 698.0, "r²SCAN+rVV10": 748.0, "optB88-vdW": 673.0, "RPBE": 698.0}], "agreement": {"margin": 25.0, "all methods but RPBE": {"on_each_member's_sign": {"agree": 6, "disagree": 0}, "on_each_pair's_order": {"agree": 9, "disagree": 0, "too_close_to_tell": 6}}, "all methods": {"on_each_member's_sign": {"agree": 6, "disagree": 0}, "on_each_pair's_order": {"agree": 9, "disagree": 0, "too_close_to_tell": 6}}, "r²SCAN+rVV10 against rev-vdW-DF2": {"on_each_member's_sign": {"agree": 6, "disagree": 0}, "on_each_pair's_order": {"agree": 9, "disagree": 0, "too_close_to_tell": 6}, "mean_difference": 58.3, "mean_absolute_difference_as_percent_of_the_mean_size": 8.5, "mean_absolute_difference_in_changes_between_members_as_percent_of_their_mean_size": 38.9}, "optB88-vdW against rev-vdW-DF2": {"on_each_member's_sign": {"agree": 6, "disagree": 0}, "on_each_pair's_order": {"agree": 9, "disagree": 0, "too_close_to_tell": 6}, "mean_difference": 4.17, "mean_absolute_difference_as_percent_of_the_mean_size": 4.2, "mean_absolute_difference_in_changes_between_members_as_percent_of_their_mean_size": 63.9}, "RPBE against rev-vdW-DF2": {"on_each_member's_sign": {"agree": 3, "disagree": 0}, "on_each_pair's_order": {"agree": 0, "disagree": 0, "too_close_to_tell": 3}, "mean_difference": 33.3, "mean_absolute_difference_as_percent_of_the_mean_size": 4.8, "mean_absolute_difference_in_changes_between_members_as_percent_of_their_mean_size": null}}}, {"quantity": "the width of the film's window of self-limited growth up to 400 °C, in K (25 for each temperature in it)", "methods_and_checks": ["Our own mean-field simulations of thermal ALD on one face of the film, every 25 °C from 50 to 650 °C, with rate constants from plane-wave DFT: rev-vdW-DF2's structures and vibrations, and each functional's single points. Doses are 10 Pa of the precursor for 2 s and 100 Pa of each co-reactant for 10 s. optB88-vdW is close kin to rev-vdW-DF2, and RPBE has no dispersion, which can give a molecule a false barrier to landing. The model has only the film's own surface and buries free carbon only where a quantity says so, so it can miss the decomposition that ends a real window. It assumes that by-products never return, so that an uphill cycle can run, that a dose of Si or B limits itself, and that just one layer of a compound film can react in a cycle, and mixes freely. It also assumes that H and a co-reactant's own species don't crowd the precursor's, though in DFT's layers they do. Many windows rest on that, so a note gives rev-vdW-DF2's value with shared crowding where it differs. Each cycle has its own list of steps, whose choice can change a carbon-bearing precursor's growth hundreds of times, and decide whether there is any. A full layer can jam, since a step's products need their whole size in it, which can give a false lack of growth. Growth can be very sensitive to those sizes: making one residue 7% smaller cut one cycle's a hundredfold, and giving fragments that differ only in H their own sizes, in place of one, moved some onsets by over 200 K, in several functionals alike. Growth counts as the film's where it's near its composition, the precursor doesn't go on depositing with its residues, and no one foreign solid stays favoured, with over one atom a nm² of its foreign elements on the face, through all the doses (in unlimited growth, the precursor's) of the last cycle, or of most of the last ones where they swing. One usually is after some dose, so a real film may be impure. Growth doesn't count as self-limited where a longer dose of the precursor, or of a co-reactant with Al or Zn, was found to raise the deposit steeply, to several layers. All four functionals put every checked deposition from a halide, a carbonyl or RuO4 too far uphill, by about half of its enthalpy's mean size, so a lack of growth, or etching, may be false even where they agree. This model missed our pass mark against published processes (70% of each outcome right, and temperatures within 50 K, better than guessing their median and 75% in order). So did an earlier version, whose cases guided its changes. It ran at its own doses, on flat faces, and is fitted to no case, but wasn't built blind to any. Growth counted, self-limited or not, at any temperature that the paper tried, unless one foreign solid stayed favoured. The figures are rev-vdW-DF2's. Its new cases are too few for a pass. Of 6 processes that grew the metal, it grew it in 3, but all of those are just old cases with one more dose. In 6 that grew an oxide or a nitride, it grew no metal, but nothing else either. For 7 precursors, its temperatures of decomposition were a mean 219 K from the published ones (42% of the absolute temperature; +162 K with its sign), or 120 K (23%; +40 K) if their carbon can become graphite, against 85 K for guessing their median. Many of the published ones are only upper bounds, and one is disputed. On the old cases, which are no test of the changes, it grew the metal in 19 of the 24 that did (RPBE in 4, and rev-vdW-DF2 in 2 if every adsorbate crowds every other), and wrongly in 3 of the 11 that didn't. It was off by 78 K (16%; +58 K) in 18 lowest reported temperatures of growth, against 47 K for guessing, and by 267 K (50%; +255 K) in 8 of decomposition, or 126 K (24%; +37 K) with graphite, against 86 K. Temperatures outside 50 to 650 °C count as those ends, and without graphite 9 of the 15 precursors didn't decompose below 650 °C. Most of the processes that grew the metal burn the ligands of Ru, Rh or Ir, and none confirms the model's growth from a chloride, or of a silicide or an aluminide. The model also missed our pass mark on published processes for Co, Cu, Ni, Pt, W and four nitrides, with no silicide or aluminide among them. They were listed beforehand, but the model was then changed after runs on closely related cycles, and a few weren't calculated. In rev-vdW-DF2 it grew the metal in 13 of 15 that did (7 if every adsorbate crowds every other, and 4 in RPBE), though two of those were only a Cu precursor's own decomposition. The count stayed at 13 until more of nitrogen's steps were added, which made it 14, but that came after these results had been seen, so the gain is no test. It grew the metal in just 2 of 12 more that had been set aside as poorer tests. It grew a conducting nitride in 2 of 10 that did, and only from 450 °C. Of 28 that gave an oxide, another nitride or nothing, it wrongly grew the conductor in 11 (4 with that crowding), and nothing in 14. With O₂ or O₃ as the only co-reactant, all 12 processes of Co, Cu, Ni and W really gave oxides, but it gave the metal in 7. It was off by a mean 122 K (23% of the absolute temperature; +89 K with its sign) in 11 lowest reported temperatures of growth, most of all on the nitrides, against 79 K for guessing their median. In 11 temperatures of decomposition, many only bounds and none on Cu or Ni, it was off by 264 K (51%; +264 K), or 135 K (26%; +84 K) with graphite, against 66 K. Those figures count as 650 °C the 2 that didn't grow below that, and the 7 that didn't decompose (1 with graphite)."], "members": [{"member": "Sc(Me-amd)3", "note": "The precursor's carbon has no sink in the model's main runs, so any that stays shuts the face, and limits the growth by assumption. A lack of deposition by the precursor alone, or a window's upper end, is therefore no sign that it's stable. In the other limit, if its carbon can also become graphite with no barrier, which may be too easy, the precursor alone first goes on depositing at 475 °C in rev-vdW-DF2. Only bare C atoms and chains become graphite, so any other fragments can jam the face, and delay that by over 100 K.", "rev-vdW-DF2": 0.0, "r²SCAN+rVV10": 0.0, "optB88-vdW": 0.0, "RPBE": 0.0}, {"member": "Sc(Me-amd)Cp2", "note": "As the precursor lands, a ligand already lets go of much of its hold on the metal, so its binding includes that, and its first barriers aren't those of the whole molecule. Whether a search finds such a form is partly chance, and can make similar precursors' binding differ by over 2 eV. The precursor's carbon has no sink in the model's main runs, so any that stays shuts the face, and limits the growth by assumption. A lack of deposition by the precursor alone, or a window's upper end, is therefore no sign that it's stable. In the other limit, if its carbon can also become graphite with no barrier, which may be too easy, the precursor alone first goes on depositing at 450 °C in rev-vdW-DF2. Only bare C atoms and chains become graphite, so any other fragments can jam the face, and delay that by over 100 K.", "rev-vdW-DF2": 0.0, "r²SCAN+rVV10": 0.0, "optB88-vdW": 0.0, "RPBE": 0.0}, {"member": "Sc(MeCp)3", "note": "Any metal from the precursor by itself grows at this compound face's rates, though it would soon cover the face, so such growth may be false. As the precursor lands, a ligand already lets go of much of its hold on the metal, so its binding includes that, and its first barriers aren't those of the whole molecule. Whether a search finds such a form is partly chance, and can make similar precursors' binding differ by over 2 eV. The precursor's carbon has no sink in the model's main runs, so any that stays shuts the face, and limits the growth by assumption. A lack of deposition by the precursor alone, or a window's upper end, is therefore no sign that it's stable. In the other limit, if its carbon can also become graphite with no barrier, which may be too easy, the precursor alone first goes on depositing at 325 °C in rev-vdW-DF2. Only bare C atoms and chains become graphite, so any other fragments can jam the face, and delay that by over 100 K.", "rev-vdW-DF2": 0.0, "r²SCAN+rVV10": 0.0, "optB88-vdW": 0.0, "RPBE": 0.0}, {"member": "Sc(N(CH3)2)3", "note": "Any metal from the precursor by itself grows at this compound face's rates, though it would soon cover the face, so such growth may be false. The precursor's carbon has no sink in the model's main runs, so any that stays shuts the face, and limits the growth by assumption. A lack of deposition by the precursor alone, or a window's upper end, is therefore no sign that it's stable. In the other limit, if its carbon can also become graphite with no barrier, which may be too easy, the precursor alone first goes on depositing at 425 °C in rev-vdW-DF2. Only bare C atoms and chains become graphite, so any other fragments can jam the face, and delay that by over 100 K.", "rev-vdW-DF2": 0.0, "r²SCAN+rVV10": 0.0, "optB88-vdW": 0.0, "RPBE": 0.0}, {"member": "Sc(acac)3", "note": "As the precursor lands, a ligand already lets go of much of its hold on the metal, so its binding includes that, and its first barriers aren't those of the whole molecule. Whether a search finds such a form is partly chance, and can make similar precursors' binding differ by over 2 eV. The precursor's carbon has no sink in the model's main runs, so any that stays shuts the face, and limits the growth by assumption. A lack of deposition by the precursor alone, or a window's upper end, is therefore no sign that it's stable. In the other limit, if its carbon can also become graphite with no barrier, which may be too easy, the precursor alone still stops up to 650 °C in rev-vdW-DF2. Other residues, or fragments that don't reach bare C, can still shut the face, so that is no sign of stability either.", "rev-vdW-DF2": 0.0, "r²SCAN+rVV10": 0.0, "optB88-vdW": 0.0, "RPBE": 0.0}, {"member": "ScBr3", "note": "In rev-vdW-DF2 ScBr3's dose is over 10,000 times its vapour pressure at 50 to 325 °C, so it would probably just condense there. The model doesn't let it, so any growth there may be false.", "rev-vdW-DF2": 0.0, "r²SCAN+rVV10": 0.0, "optB88-vdW": 0.0, "RPBE": 0.0}, {"member": "ScCl3", "note": "In rev-vdW-DF2 ScCl3's dose is over 10,000 times its vapour pressure at 50 to 350 °C, so it would probably just condense there. The model doesn't let it, so any growth there may be false. Near or below the simulated amounts of Cl*, DFT's layers rebuild the face or react, so their saturation is unsure, and a real face may go on reacting.", "rev-vdW-DF2": 0.0, "r²SCAN+rVV10": 0.0, "optB88-vdW": 0.0, "RPBE": 0.0}, {"member": "ScCp2Cl", "note": "The precursor's carbon has no sink in the model's main runs, so any that stays shuts the face, and limits the growth by assumption. A lack of deposition by the precursor alone, or a window's upper end, is therefore no sign that it's stable. In the other limit, if its carbon can also become graphite with no barrier, which may be too easy, the precursor alone first goes on depositing at 400 °C in rev-vdW-DF2. Only bare C atoms and chains become graphite, so any other fragments can jam the face, and delay that by over 100 K. Near or below the simulated amounts of Cl*, DFT's layers rebuild the face or react, so their saturation is unsure, and a real face may go on reacting.", "rev-vdW-DF2": 0.0, "r²SCAN+rVV10": 0.0, "optB88-vdW": 0.0, "RPBE": 0.0}, {"member": "ScCp3", "note": "As the precursor lands, a ligand already lets go of much of its hold on the metal, so its binding includes that, and its first barriers aren't those of the whole molecule. Whether a search finds such a form is partly chance, and can make similar precursors' binding differ by over 2 eV. The precursor's carbon has no sink in the model's main runs, so any that stays shuts the face, and limits the growth by assumption. A lack of deposition by the precursor alone, or a window's upper end, is therefore no sign that it's stable. In the other limit, if its carbon can also become graphite with no barrier, which may be too easy, the precursor alone first goes on depositing at 425 °C in rev-vdW-DF2. Only bare C atoms and chains become graphite, so any other fragments can jam the face, and delay that by over 100 K.", "rev-vdW-DF2": 0.0, "r²SCAN+rVV10": 0.0, "optB88-vdW": 0.0, "RPBE": 0.0}, {"member": "ScI3", "note": "In rev-vdW-DF2 ScI3's dose is over 10,000 times its vapour pressure at 50 to 325 °C, so it would probably just condense there. The model doesn't let it, so any growth there may be false. Whether the film grows up to 400 °C in rev-vdW-DF2 is reversed if a metal atom can join or leave the film with one halogen, as at a kink.", "rev-vdW-DF2": 0.0, "r²SCAN+rVV10": 0.0, "optB88-vdW": 0.0, "RPBE": 0.0}], "agreement": {"margin": 25.0, "all methods but RPBE": {"on_each_member's_sign": {"agree": 0, "disagree": 0, "too_close_to_tell": 10}, "on_each_pair's_order": {"agree": 0, "disagree": 0, "too_close_to_tell": 45}}, "all methods": {"on_each_member's_sign": {"agree": 0, "disagree": 0, "too_close_to_tell": 10}, "on_each_pair's_order": {"agree": 0, "disagree": 0, "too_close_to_tell": 45}}, "r²SCAN+rVV10 against rev-vdW-DF2": {"on_each_member's_sign": {"agree": 0, "disagree": 0, "too_close_to_tell": 10}, "on_each_pair's_order": {"agree": 0, "disagree": 0, "too_close_to_tell": 45}, "mean_difference": 0.0, "mean_absolute_difference_as_percent_of_the_mean_size": null, "mean_absolute_difference_in_changes_between_members_as_percent_of_their_mean_size": null}, "optB88-vdW against rev-vdW-DF2": {"on_each_member's_sign": {"agree": 0, "disagree": 0, "too_close_to_tell": 10}, "on_each_pair's_order": {"agree": 0, "disagree": 0, "too_close_to_tell": 45}, "mean_difference": 0.0, "mean_absolute_difference_as_percent_of_the_mean_size": null, "mean_absolute_difference_in_changes_between_members_as_percent_of_their_mean_size": null}, "RPBE against rev-vdW-DF2": {"on_each_member's_sign": {"agree": 0, "disagree": 0, "too_close_to_tell": 10}, "on_each_pair's_order": {"agree": 0, "disagree": 0, "too_close_to_tell": 45}, "mean_difference": 0.0, "mean_absolute_difference_as_percent_of_the_mean_size": null, "mean_absolute_difference_in_changes_between_members_as_percent_of_their_mean_size": null}}}]}